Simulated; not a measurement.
{"material": "F-43m BN(110) on Cc Cu₂GeS₃(010)", "family": "junctions of semiconductors and insulators", "design": {"substrate": "Cu2GeS3", "film": "BN F-43m", "fit": 1}, "method": "One abrupt interface between two stoichiometric slabs in vacuum, at 0 K, with the film strained to the substrate. Indices are on the axes of each space group's standard setting. Each crystal was relaxed beforehand in r²SCAN+rVV10 in VASP. The learned potential PET-MAD ranked its faces and endings, and with D3 chose the arrangement, and but for magnetic metals and some other magnets set the film's thinning and inner displacements and each slab's far face, which DFT holds as they are. r²SCAN+rVV10 in our DFT code (PAW, 480 eV, dipole correction) relaxed up to 6 Å on each side of the interface, and the same atoms of each slab alone, for up to three pairs of endings. The values are those of the pair with the highest work of separation less the cost of its two cuts, which is the potential's less what the bare slabs gain in DFT. Band edges are those of the unstrained bulk crystals in HSE06, plus any spin–orbit shift from r²SCAN in VASP, lined up by the atoms' potentials in each slab's middle, and followed to the interface along any field there.", "check_against_measurements": {"summary": "The valence offsets were compared with published measurements on 103 pairs, whatever face was measured, and the conduction offsets on 40, many of them derived from measured gaps. They were 0.91 and 0.93 eV off (root mean square). Half of the valence offsets were within 0.38 eV, but 19 missed by over 1 eV, and the worst by 3.9 eV. Sorted afterwards, those with a face that is said to be made neutral by a partly filled plane, or with a warning of a field, did no better than predicting no change, and those with a gap of over 6 eV were about 1.2 eV off. The work and the dipole are unchecked. About a fifth of the library was added after this comparison: most of its magnets, ordered alloys and semimetals, every crystal of over 24 atoms, and those with Pr, Nd or a noble gas.", "properties": {"valence offset": {"bar": "missed, with a mean error in a change of 0.92 eV, against a bar of 0.35 and 1.76 for predicting no change", "least_change_taken_as_resolved": "0.95 eV"}, "conduction offset": {"bar": "missed, with a mean error in a change of 0.70 eV, against a bar of 0.35 and 1.42 for predicting no change", "least_change_taken_as_resolved": "0.95 eV"}}}, "known_limit": "Our DFT code often warns that a k-mesh, which is shifted off Γ, lacks the crystal's symmetry. For 107 bulk crystals with that warning, the HSE06 gaps were within 0.1 eV of VASP's. Its effect on the slabs is untested.", "warnings": ["Nothing tests how far the two crystals would react in time, or whether this interface could be grown. Other faces, endings or oxygen contents can give very different values."], "substrate": {"formula": "Cu2GeS3", "space_group": "Cc", "lattice_lengths_A": [6.401, 11.17, 6.419], "face": "(010)", "cells_in_the_ending": 1, "outer_planes_before_relaxing": "CuGeS₂, Cu₂S₂ at 1.9 Å", "on_the_relaxed_bare_face": "each element's outermost atom lies at a depth of 0.0 Å for S, 0.7 Å for Ge and 0.8 Å for Cu", "hse06_gap_eV": 1.23, "r2scan_rvv10_gap_without_spin_orbit_coupling_eV": 0.46, "spin_orbit_coupling_included": true, "bare_ionisation_energy_eV": 5.76, "bare_electron_affinity_eV": 4.53}, "film": {"formula": "BN", "space_group": "F-43m", "lattice_lengths_A": [3.611, 3.611, 3.611], "face": "(110)", "cells_in_the_ending": 1, "outer_planes_before_relaxing": "BN, BN at 1.3 Å, BN at 2.6 Å", "on_the_relaxed_bare_face": "each element's outermost atom lies at a depth of 0.0 Å for N and 0.2 Å for B", "note": "The lattice lengths are the unstrained crystal's, and the bare levels the strained film's.", "hse06_gap_eV": 5.79, "r2scan_rvv10_gap_without_spin_orbit_coupling_eV": 4.96, "spin_orbit_coupling_included": false, "bare_ionisation_energy_eV": 8.04, "bare_electron_affinity_eV": 2.25}, "fit": "4 cells of BN(110) on 1 of Cu₂GeS₃(010), with [1-11] along [100], in 38.8 Å² and 136 atoms; the film is strained by +3.0% and +2.2% in the plane and −0.4% along its normal", "values": {"valence_offset_eV": -2.23, "conduction_offset_eV": 2.33, "work_of_separation_J_per_m2": 1.02, "shortest_distance_across_A": 1.98, "interface_dipole_eV": 0.05, "alignment": "straddling (type I), with the lower conduction edge in Cu₂GeS₃ and the higher valence edge in Cu₂GeS₃"}, "standard_errors": {}, "definitions": {"valence_offset_eV": "The film's valence edge less the substrate's.", "conduction_offset_eV": "The film's conduction edge less the substrate's.", "work_of_separation_J_per_m2": "The energy to part the interface into two relaxed slabs, with the film still strained.", "shortest_distance_across_A": "The shortest distance between an atom of the substrate and one of the film.", "interface_dipole_eV": "How far joining raises the film's levels against the substrate's, from where a common vacuum level puts them."}, "search": ["the learned potential PET-MAD, with D3's dispersion, relaxed 32 placings, and has a work of separation of 1.08 J/m² for this one", "Cu₂GeS₃ ends, before relaxing and in one cell of its face, in CuGeS₂, Cu₂S₂ at 1.9 Å", "BN ends, before relaxing and in one cell of its face, in BN, BN at 1.3 Å, BN at 2.6 Å"], "other_endings": [], "bonding": "shortest distance across 1.98 Å (N–Ge, the film's atom first); contacts within 1.17 times their covalent radii and 0.7 Å of both atoms' shortest: N–Ge 2.6 per nm² at 1.98 Å, B–S 5.2 per nm² at 2.00–2.05 Å, N–Cu 2.6 per nm² at 2.04 Å", "structure": {"cell_A": [[6.401, 0.0, 0.0], [2.096, 6.067, 0.0], [0.0, 0.0, 50.4]], "symbols": "S S Cu Ge S Cu Cu S Ge Cu S S S S Cu Ge S Cu Cu S Ge Cu S S S S Cu Ge S Cu Cu S Ge Cu S S S S Cu Ge S Cu Cu S Ge Cu S S B N B N B N B N B N B N B N B N B N B N B N B N B N B N B N B N B N B N B N B N B N B N B N B N B N B N B N B N B N B N B N B N B N B N B N B N B N B N B N B N B N B N B N B N", "substrate_atoms": 48, "positions_from_the_learned_potential_A": [[4.35, 5.29, 7.64], [6.48, 2.34, 7.73], [0.43, 0.24, 8.42], [4.62, 3.26, 8.32], [3.25, 2.24, 9.69], [5.27, 6.01, 9.63], [1.08, 2.99, 9.71], [7.46, 5.29, 9.78], [2.18, 5.94, 11.56], [4.25, 3.04, 11.59], [4.3, 5.33, 11.59], [6.41, 2.22, 11.6], [7.45, 5.26, 13.46], [3.25, 2.28, 13.48], [5.3, 6.07, 13.48], [1.14, 2.92, 13.51], [6.42, 2.26, 15.3], [2.13, 6.07, 15.3], [4.28, 3.03, 15.35], [4.27, 5.3, 15.36], [5.39, 5.95, 17.14], [1.05, 3.03, 17.17], [7.5, 5.31, 17.18], [3.2, 2.22, 17.2], [4.25, 5.26, 19.04], [6.45, 2.28, 19.06], [2.1, 6.07, 19.07], [4.34, 2.92, 19.09], [3.22, 2.26, 20.88], [5.33, 6.07, 20.89], [1.08, 3.03, 20.93], [7.47, 5.3, 20.94], [2.19, 5.95, 22.73], [4.25, 3.03, 22.75], [4.3, 5.31, 22.76], [6.4, 2.22, 22.78], [7.43, 5.25, 24.62], [3.24, 2.27, 24.63], [5.28, 6.06, 24.67], [1.14, 2.91, 24.68], [6.37, 2.22, 26.42], [2.19, 6.05, 26.41], [4.31, 3.04, 26.48], [4.27, 5.27, 26.54], [3.32, 0.03, 28.21], [1.01, 2.88, 28.22], [7.44, 5.32, 28.25], [3.16, 2.26, 28.27], [5.79, 3.11, 42.56], [7.23, 3.33, 42.76], [1.42, 2.5, 41.58], [0.87, 1.01, 41.57], [1.43, 0.23, 40.24], [7.28, 3.26, 40.26], [1.41, 2.51, 39.0], [0.89, 0.99, 39.0], [5.68, 3.26, 37.73], [7.28, 3.26, 37.73], [1.41, 2.51, 36.46], [0.89, 0.99, 36.46], [1.43, 0.23, 35.18], [7.28, 3.26, 35.18], [1.41, 2.51, 33.91], [0.89, 0.99, 33.91], [1.43, 0.22, 32.68], [7.28, 3.26, 32.65], [1.42, 2.51, 31.36], [0.87, 1.01, 31.36], [1.49, 0.06, 30.39], [7.23, 3.3, 30.17], [7.91, 4.62, 42.56], [2.95, 4.85, 42.76], [3.54, 4.02, 41.58], [3.0, 2.53, 41.57], [3.56, 1.74, 40.24], [3.0, 4.78, 40.26], [3.54, 4.02, 39.0], [3.01, 2.51, 39.0], [7.8, 4.78, 37.73], [3.0, 4.78, 37.73], [3.54, 4.02, 36.46], [3.01, 2.51, 36.46], [3.55, 1.75, 35.18], [3.0, 4.78, 35.18], [3.54, 4.02, 33.91], [3.01, 2.51, 33.91], [3.55, 1.76, 32.65], [3.0, 4.78, 32.66], [3.53, 4.03, 31.35], [3.0, 2.54, 31.35], [3.63, 1.76, 30.15], [2.97, 4.84, 30.16], [1.54, 0.07, 42.56], [2.98, 0.3, 42.76], [5.66, 5.54, 41.58], [5.12, 4.05, 41.57], [5.68, 3.26, 40.24], [3.03, 0.23, 40.26], [5.66, 5.54, 39.0], [5.14, 4.02, 39.0], [1.43, 0.23, 37.73], [3.03, 0.23, 37.73], [5.66, 5.54, 36.46], [5.14, 4.02, 36.46], [5.68, 3.26, 35.18], [3.03, 0.23, 35.18], [5.66, 5.54, 33.91], [5.14, 4.02, 33.91], [5.68, 3.26, 32.68], [3.03, 0.23, 32.64], [5.68, 5.52, 31.37], [5.12, 4.04, 31.35], [5.79, 3.09, 30.38], [2.97, 0.26, 30.13], [3.67, 1.59, 42.56], [5.11, 1.81, 42.76], [5.69, 0.99, 41.58], [7.25, 5.56, 41.57], [7.8, 4.78, 40.24], [5.15, 1.75, 40.26], [5.69, 0.99, 39.0], [7.26, 5.54, 39.0], [3.55, 1.75, 37.73], [5.15, 1.75, 37.73], [5.69, 0.99, 36.46], [7.26, 5.54, 36.46], [7.8, 4.78, 35.18], [5.15, 1.75, 35.18], [5.69, 0.99, 33.91], [7.26, 5.54, 33.91], [7.8, 4.78, 32.65], [5.15, 1.75, 32.66], [5.67, 0.99, 31.36], [7.24, 5.56, 31.35], [7.85, 4.73, 30.16], [5.14, 1.81, 30.19]], "relaxed_positions_A": [[4.35, 5.29, 7.64], [6.48, 2.34, 7.73], [0.43, 0.24, 8.42], [4.62, 3.26, 8.32], [3.25, 2.24, 9.69], [5.27, 6.01, 9.63], [1.08, 2.99, 9.71], [7.46, 5.29, 9.78], [2.18, 5.94, 11.56], [4.25, 3.04, 11.59], [4.3, 5.33, 11.59], [6.41, 2.22, 11.6], [7.45, 5.26, 13.46], [3.25, 2.28, 13.48], [5.3, 6.07, 13.48], [1.14, 2.92, 13.51], [6.42, 2.26, 15.3], [2.13, 6.07, 15.3], [4.28, 3.03, 15.35], [4.27, 5.3, 15.36], [5.39, 5.95, 17.14], [1.05, 3.03, 17.17], [7.5, 5.31, 17.18], [3.2, 2.22, 17.2], [4.25, 5.26, 19.04], [6.45, 2.28, 19.06], [2.1, 6.07, 19.07], [4.34, 2.92, 19.09], [3.22, 2.26, 20.88], [5.33, 6.07, 20.89], [1.08, 3.03, 20.93], [7.47, 5.3, 20.94], [2.19, 5.95, 22.73], [4.25, 3.03, 22.75], [4.3, 5.31, 22.76], [6.4, 2.22, 22.78], [7.45, 5.24, 24.62], [3.26, 2.28, 24.64], [5.31, 6.07, 24.66], [1.14, 2.9, 24.67], [6.36, 2.21, 26.41], [2.21, 6.04, 26.43], [4.3, 3.06, 26.5], [4.29, 5.28, 26.54], [3.35, 0.06, 28.2], [1.03, 2.87, 28.19], [7.46, 5.29, 28.24], [3.18, 2.28, 28.28], [5.79, 3.12, 42.58], [7.23, 3.34, 42.78], [1.42, 2.52, 41.6], [0.87, 1.03, 41.59], [1.43, 0.24, 40.26], [7.28, 3.28, 40.27], [1.41, 2.52, 39.02], [0.89, 1.0, 39.02], [5.68, 3.28, 37.74], [7.28, 3.28, 37.74], [1.41, 2.52, 36.47], [0.89, 1.0, 36.47], [1.43, 0.24, 35.2], [7.28, 3.28, 35.2], [1.41, 2.52, 33.93], [0.89, 1.0, 33.93], [1.43, 0.23, 32.69], [7.29, 3.27, 32.67], [1.43, 2.51, 31.36], [0.88, 1.01, 31.38], [1.49, 0.07, 30.39], [7.23, 3.29, 30.18], [7.91, 4.64, 42.58], [2.96, 4.86, 42.78], [3.54, 4.03, 41.6], [3.0, 2.54, 41.59], [3.56, 1.76, 40.26], [3.0, 4.79, 40.27], [3.54, 4.04, 39.02], [3.01, 2.52, 39.02], [7.8, 4.79, 37.74], [3.0, 4.79, 37.74], [3.54, 4.04, 36.47], [3.01, 2.52, 36.47], [3.55, 1.76, 35.2], [3.0, 4.79, 35.2], [3.54, 4.04, 33.93], [3.01, 2.52, 33.93], [3.56, 1.77, 32.66], [3.0, 4.79, 32.68], [3.54, 4.04, 31.36], [3.01, 2.54, 31.36], [3.64, 1.77, 30.16], [2.98, 4.84, 30.18], [1.54, 0.09, 42.58], [2.98, 0.31, 42.78], [5.67, 5.55, 41.6], [5.12, 4.06, 41.59], [5.68, 3.27, 40.26], [3.03, 0.24, 40.27], [5.66, 5.55, 39.02], [5.14, 4.04, 39.02], [1.43, 0.24, 37.74], [3.03, 0.24, 37.74], [5.66, 5.55, 36.47], [5.14, 4.04, 36.47], [5.68, 3.28, 35.2], [3.03, 0.24, 35.2], [5.66, 5.55, 33.93], [5.14, 4.04, 33.93], [5.69, 3.26, 32.69], [3.03, 0.24, 32.65], [5.68, 5.52, 31.36], [5.13, 4.04, 31.37], [5.79, 3.09, 30.38], [2.97, 0.27, 30.13], [3.67, 1.6, 42.58], [5.11, 1.83, 42.78], [5.69, 1.0, 41.6], [7.25, 5.58, 41.59], [7.8, 4.79, 40.26], [5.16, 1.76, 40.27], [5.69, 1.0, 39.02], [7.26, 5.55, 39.02], [3.55, 1.76, 37.74], [5.15, 1.76, 37.74], [5.69, 1.0, 36.47], [7.26, 5.55, 36.47], [7.8, 4.79, 35.2], [5.15, 1.76, 35.2], [5.69, 1.0, 33.93], [7.26, 5.55, 33.93], [7.8, 4.79, 32.66], [5.15, 1.76, 32.69], [5.68, 1.0, 31.36], [7.25, 5.56, 31.36], [7.86, 4.73, 30.17], [5.14, 1.81, 30.21]], "largest_force_eV_per_A": 0.24}, "run_times": ["structure search with the learned potential PET-MAD and D3 (136 atoms): 534 s on 16 vCPUs (AMD EPYC).", "r²SCAN+rVV10 potentials and edges of a bulk crystal in our DFT code, 2 runs (2 to 12 atoms): 5 to 20 s each on 16 vCPUs (AMD EPYC).", "HSE06 band edges of a bulk crystal in our DFT code, 2 runs (2 to 12 atoms): 6 to 51 s each on 16 vCPUs (AMD EPYC).", "r²SCAN+rVV10 relaxation of a slab in our DFT code, 3 runs (48 to 136 atoms): 127 to 977 s each on 16 vCPUs (Intel Xeon).", "r²SCAN+rVV10 single point of a slab in our DFT code, 3 runs (48 to 136 atoms): 27 to 138 s each on 16 vCPUs (AMD EPYC, Intel Xeon)."]}